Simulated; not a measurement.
{"subject": "Diffusion of Ta along the coincidence interface of Ru(0001) with N-terminated TiN(111)", "series": ["Solutes and the host's own atoms diffusing along the coincidence interface of Ru(0001) with N-terminated TiN(111), in which the moving element changes", "Diffusion of Ta along interfaces of Ru (hcp), in which the liner or cap changes"], "method": "Plane-wave PAW r²SCAN, at a cutoff of 510 eV, with no spin–orbit coupling, zero-point energy, tunnelling or entropy. The periodic cell has 187 sites and one defect, 10.8 Å from its images. Its size is fixed, as are the atoms at its second interface, 12.3 Å away through the Ru and 8.9 Å on the other side. The perfect crystal's cell has 96 sites, and meshes that are about as dense. A learned potential proposed the defect's forms and the hops between them, some of several atoms at once, from 4.5 Å into the Ru, where heights are negative, to 1.0 Å beyond the interface. The guest wasn't tried on the sites of the TiN or inside that, where it may lie lower. An optimiser of ours then relaxed on r²SCAN's forces the forms that might be lowest, and the forms and saddles of the lowest routes, aiming at 0.03 eV/Å, on 4 k-points and with a Gaussian smearing of 0.25 eV. Those runs had no spin. It passed by those of the host's hops that the potential, corrected by the case's DFT results, put about 0.3 eV or more under their route's top. Hops in which atoms pass from site to site in a ring round the cell were left out. Each relaxed hop was traced from end to end, in steps that move no atom by more than about 1 Å, so a short one may have no points but its ends and its top. No frequencies were calculated. Each energy is a single point on 27 k-points, with a search for lower electronic states, extrapolated from a smearing of 0.15 eV. There the program solves a few k-points and interpolates to the rest, and the search's trials take a coarser mesh. The other methods are such single points on r²SCAN's deciding structures, on 27 k-points, scaled to their own volume of Ru: PBEsol (480 eV, lengths × 0.9954) and RPBE (480 eV, lengths × 1.0116). Lengths, charges and moments are r²SCAN's. A route is a chain of hops that carries Ta on without end, at least partly along the named direction, and its migration barrier is its highest point over that defect's lowest form. A guest and its vacancy or extra atom travel together, within about half the cell's width, so routes on which they part are left out. Each activation energy counts from the lowest state in its own cell, so where the interface binds the mover it can have a higher one than the crystal and still carry more. An activation energy adds the cost of forming that defect from the lowest state of Ta in the same cell, with the host's atoms taken from or given to the perfect crystal.", "known_errors": "In random cases without a gap, a second search, twice as hard and on another potential, changed the easiest direction's value by 0.03 eV on average (2% of the mean value), and by over 0.1 eV in 4 of 32, and the other direction's by 0.02 eV on average (1% of the mean value), and by over 0.1 eV in 3 of 32. In tests, mostly of metals' grain boundaries, a new search in a cell of about twice the area changed the easiest direction's value by 0.15 eV on average (8% of the mean value), and by over 0.1 eV in 7 of 12, and the other direction's by 0.13 eV on average (6% of the mean value), and by over 0.1 eV in 3 of 11. One ordered boundary or interface at 0 K isn't a real one, which is more disordered and has many routes.", "lab_check": "This sort missed its lab check, of activation energies along wires' interfaces. Differences between liners or caps were off by 0.39 eV, or 128% of their measured size. Real liners and caps are often amorphous, and ours are crystals.", "clean_interface": {"method": "r²SCAN", "surface_cells_of_wire_and_partner": [16, 13], "angle_between_their_shortest_lattice_vectors_deg": 13.9, "wire_strain_percent": 0, "partner_principal_strains_percent": [0.3, 0.3], "wire_thickness_A": 12.3, "partner_thickness_A": 8.9, "wire_atoms_in_a_full_layer": 16, "wire_atoms_added_at_the_interface": 0, "wires_outer_layers": [{"atoms": 16, "spacing_from_the_partners_first_layer_A": 1.81}], "pairs_across_the_interface": {"Ru-N": {"shortest_A": 2.0, "within_2.6_A": {"pairs_per_nm2": 23.7, "mean_A": 2.21}}, "Ru-Ti": {"shortest_A": 2.84, "within_3.67_A": {"pairs_per_nm2": 36.5, "mean_A": 3.27}}}, "work_of_separation_J_m2": 2.63, "work_of_parting_one_layer_within_the_wire_J_m2": 5.77, "found_by": "learned potentials' searches over translations and the number of the wire's atoms, with the lowest forms relaxed in r²SCAN. The orientation and termination were chosen, and the interface was kept sharp."}, "in_the_perfect_crystal": [{"defect": "Ta on a site", "searched": {"PET-MAD": {"starts": 5, "forms": 1}, "r²SCAN": {"forms": 1}}, "forms": [{"form": "A", "Ta": {"neighbours_A": {"Ru": [2.68, 2.68, 2.68, 2.68, 2.68, 2.68, 2.74, 2.74, 2.74, 2.74, 2.74, 2.74]}, "next_atom_beyond_those_A": 3.78, "Voronoi_volume_A3": 14.0, "from_the_nearest_Ru_site_A": 0.0, "Bader_charge_e": 1.4}, "over_the_lowest_form_eV": {"r²SCAN": 0.0}}], "lowest_form_over_the_lowest_state_of_Ta_here_eV": {"r²SCAN": 0.0, "PBEsol": 0.0, "RPBE": 0.0}}, {"defect": "Ta in place of Ru, with one Ru vacancy", "searched": {"PET-MAD": {"starts": 40, "forms": 14, "paths": 50}, "r²SCAN": {"forms": 7, "paths": 3, "further_tops_looked_at": 2}}, "forms": [{"form": "A", "Ta": {"neighbours_A": {"Ru": [2.63, 2.63, 2.66, 2.66, 2.73, 2.74, 2.74, 2.75, 2.75, 2.79, 2.79]}, "next_atom_beyond_those_A": 3.68, "Voronoi_volume_A3": 15.4, "from_the_nearest_Ru_site_A": 0.13, "Bader_charge_e": 1.39}, "emptiest_Ru_site_before_it_was_emptied": {"neighbours_A": {"Ru": [2.64, 2.64, 2.64, 2.64, 2.64, 2.64, 2.7, 2.7, 2.7, 2.7, 2.7, 2.7]}, "next_atom_beyond_those_A": 3.78, "Voronoi_volume_A3": 13.5}, "nearest_atom_to_that_site_now_A": 2.51, "Ta_to_that_A": 2.51, "over_the_lowest_form_eV": {"r²SCAN": 0.0}}, {"form": "B", "Ta": {"neighbours_A": {"Ru": [2.67, 2.67, 2.68, 2.69, 2.69, 2.71, 2.71, 2.73, 2.73, 2.74, 2.75, 2.75]}, "next_atom_beyond_those_A": 3.75, "Voronoi_volume_A3": 14.1, "from_the_nearest_Ru_site_A": 0.03, "Bader_charge_e": 1.41}, "emptiest_Ru_site_before_it_was_emptied": {"neighbours_A": {"Ru": [2.64, 2.64, 2.64, 2.64, 2.64, 2.64, 2.7, 2.7, 2.7, 2.7, 2.7, 2.7]}, "next_atom_beyond_those_A": 3.78, "Voronoi_volume_A3": 13.5}, "nearest_atom_to_that_site_now_A": 2.56, "Ta_to_that_A": 5.02, "over_the_lowest_form_eV": {"r²SCAN": 0.03}}, {"form": "C", "Ta": {"neighbours_A": {"Ru": [2.64, 2.64, 2.67, 2.68, 2.68, 2.71, 2.72, 2.72, 2.77, 2.79, 2.86]}, "next_atom_beyond_those_A": 3.66, "Voronoi_volume_A3": 15.4, "from_the_nearest_Ru_site_A": 0.12, "Bader_charge_e": 1.38}, "emptiest_Ru_site_before_it_was_emptied": {"neighbours_A": {"Ru": [2.64, 2.64, 2.64, 2.64, 2.64, 2.64, 2.7, 2.7, 2.7, 2.7, 2.7, 2.7]}, "next_atom_beyond_those_A": 3.78, "Voronoi_volume_A3": 13.5}, "nearest_atom_to_that_site_now_A": 2.59, "Ta_to_that_A": 2.59, "over_the_lowest_form_eV": {"r²SCAN": 0.07}}, {"form": "D", "Ta": {"neighbours_A": {"Ru": [2.67, 2.67, 2.67, 2.67, 2.68, 2.68, 2.73, 2.73, 2.74, 2.74, 2.76, 2.76]}, "next_atom_beyond_those_A": 3.77, "Voronoi_volume_A3": 14.0, "from_the_nearest_Ru_site_A": 0.0, "Bader_charge_e": 1.42}, "emptiest_Ru_site_before_it_was_emptied": {"neighbours_A": {"Ru": [2.64, 2.64, 2.64, 2.64, 2.64, 2.64, 2.7, 2.7, 2.7, 2.7, 2.7, 2.7]}, "next_atom_beyond_those_A": 3.78, "Voronoi_volume_A3": 13.5}, "nearest_atom_to_that_site_now_A": 2.61, "Ta_to_that_A": 5.41, "over_the_lowest_form_eV": {"r²SCAN": 0.09}}, {"form": "E", "Ta": {"neighbours_A": {"Ru": [2.67, 2.67, 2.68, 2.68, 2.68, 2.68, 2.73, 2.73, 2.74, 2.74, 2.75, 2.75]}, "next_atom_beyond_those_A": 3.77, "Voronoi_volume_A3": 14.0, "from_the_nearest_Ru_site_A": 0.0, "Bader_charge_e": 1.4}, "emptiest_Ru_site_before_it_was_emptied": {"neighbours_A": {"Ru": [2.64, 2.64, 2.64, 2.64, 2.64, 2.64, 2.7, 2.7, 2.7, 2.7, 2.7, 2.7]}, "next_atom_beyond_those_A": 3.78, "Voronoi_volume_A3": 13.5}, "nearest_atom_to_that_site_now_A": 2.61, "Ta_to_that_A": 4.68, "over_the_lowest_form_eV": {"r²SCAN": 0.14}}], "lowest_form_over_the_lowest_state_of_Ta_here_eV": {"r²SCAN": 2.72, "PBEsol": 2.93, "RPBE": 2.57}, "main_hops": [{"hop": 1, "between_forms": ["C", "C"], "atoms_that_move_A": [["Ta", 2.47]], "Ta_at_the_top": {"neighbours_A": {"Ru": [2.44, 2.48, 2.48, 2.52, 2.89, 2.89, 2.89, 2.89]}, "next_atom_beyond_those_A": 3.5, "Voronoi_volume_A3": 17.3, "Bader_charge_e": 1.38}, "top_over_its_two_ends_eV": {"r²SCAN": [1.54, 1.54]}, "top_over_the_lowest_form_eV": {"r²SCAN": 1.62}}, {"hop": 2, "between_forms": ["one that isn't listed", "C"], "atoms_that_move_A": [["Ru", 2.66]], "Ru_at_the_top": {"neighbours_A": {"Ru": [2.4, 2.45, 2.45, 2.54, 2.8, 2.8, 2.86, 2.86]}, "next_atom_beyond_those_A": 3.42, "Voronoi_volume_A3": 16.8, "Bader_charge_e": 0.07}, "top_over_the_lowest_form_eV": {"r²SCAN": 2.32}}, {"hop": 3, "between_forms": ["E", "C"], "atoms_that_move_A": [["Ru", 2.64]], "Ru_at_the_top": {"neighbours_A": {"Ru": [2.39, 2.44, 2.44, 2.55, 2.81, 2.81, 2.82, 2.82]}, "next_atom_beyond_those_A": 3.47, "Voronoi_volume_A3": 16.8, "Bader_charge_e": 0.07}, "top_over_its_two_ends_eV": {"r²SCAN": [2.23, 2.3]}, "top_over_the_lowest_form_eV": {"r²SCAN": 2.37}}], "lowest_route_in_any_direction": {"hops_in_a_repeat": 6, "repeat_A": 2.7, "highest_hop": 3, "migration_barrier_eV": {"r²SCAN": 2.37, "PBEsol": 2.44, "RPBE": 2.18}}}, {"defect": "Ta as an interstitial, or on a site beside an interstitial Ru atom", "not_calculated": "The learned potential put this defect's forms, and any routes that it found, over 1 eV above another's."}], "at_the_interface": [{"defect": "Ta on a site", "searched": {"PET-MAD": {"starts": 28, "forms": 12}, "r²SCAN": {"forms": 2}}, "forms": [{"form": "A", "Ta": {"height_A": -0.55, "neighbours_A": {"N": [2.12, 2.12, 2.32]}, "next_atom_beyond_those_A": 2.68, "Voronoi_volume_A3": 12.5, "from_the_nearest_Ru_site_A": 0.35, "Bader_charge_e": 1.79}, "over_the_lowest_form_eV": {"r²SCAN": 0.0}}], "lowest_form_over_the_lowest_state_of_Ta_here_eV": {"r²SCAN": 0.0, "PBEsol": 0.0, "RPBE": 0.0}}, {"defect": "Ta in place of Ru, with one Ru vacancy", "searched": {"PET-MAD": {"starts": 288, "forms": 269, "paths": 241}, "r²SCAN": {"forms": 18, "paths": 14, "further_tops_looked_at": 3}}, "forms": [{"form": "A", "Ta": {"height_A": -0.53, "neighbours_A": {"N": [2.05, 2.13, 2.33]}, "next_atom_beyond_those_A": 2.68, "Voronoi_volume_A3": 13.2, "from_the_nearest_Ru_site_A": 0.36, "Bader_charge_e": 1.81}, "emptiest_Ru_site_before_it_was_emptied": {"height_A": -0.82, "neighbours_A": {"N": [2.2, 2.25]}, "next_atom_beyond_those_A": 2.6, "Voronoi_volume_A3": 12.6}, "nearest_atom_to_that_site_now_A": 2.26, "Ta_to_that_A": 2.68, "over_the_lowest_form_eV": {"r²SCAN": 0.0}}, {"form": "B", "Ta": {"height_A": -0.59, "neighbours_A": {"N": [2.17, 2.18, 2.23]}, "next_atom_beyond_those_A": 2.67, "Voronoi_volume_A3": 12.3, "from_the_nearest_Ru_site_A": 0.28, "Bader_charge_e": 1.81}, "emptiest_Ru_site_before_it_was_emptied": {"height_A": -0.82, "neighbours_A": {"N": [2.2, 2.25]}, "next_atom_beyond_those_A": 2.6, "Voronoi_volume_A3": 12.6}, "nearest_atom_to_that_site_now_A": 2.28, "Ta_to_that_A": 4.63, "over_the_lowest_form_eV": {"r²SCAN": 0.0}}, {"form": "C", "Ta": {"height_A": -0.54, "neighbours_A": {"N": [2.11, 2.12, 2.32]}, "next_atom_beyond_those_A": 2.67, "Voronoi_volume_A3": 12.6, "from_the_nearest_Ru_site_A": 0.36, "Bader_charge_e": 1.8}, "emptiest_Ru_site_before_it_was_emptied": {"height_A": -0.88, "neighbours_A": {"N": [2.43, 2.43, 2.43], "Ru": [2.6, 2.6, 2.6, 2.66, 2.66, 2.66, 2.74, 2.74, 2.74], "Ti": [2.84]}, "next_atom_beyond_those_A": 3.78, "Voronoi_volume_A3": 12.4}, "nearest_atom_to_that_site_now_A": 2.4, "Ta_to_that_A": 4.59, "over_the_lowest_form_eV": {"r²SCAN": 0.07}}, {"form": "D", "Ta": {"height_A": -0.61, "neighbours_A": {"N": [2.09, 2.2, 2.28]}, "next_atom_beyond_those_A": 2.71, "Voronoi_volume_A3": 12.8, "from_the_nearest_Ru_site_A": 0.29, "Bader_charge_e": 1.83}, "emptiest_Ru_site_before_it_was_emptied": {"height_A": -0.93, "neighbours_A": {"N": [2.1]}, "next_atom_beyond_those_A": 2.55, "Voronoi_volume_A3": 12.7}, "nearest_atom_to_that_site_now_A": 2.11, "Ta_to_that_A": 2.56, "over_the_lowest_form_eV": {"r²SCAN": 0.45}}, {"form": "E", "Ta": {"height_A": -0.63, "neighbours_A": {"N": [2.02, 2.28, 2.45], "Ru": [2.64, 2.66]}, "next_atom_beyond_those_A": 2.69, "Voronoi_volume_A3": 13.1, "from_the_nearest_Ru_site_A": 0.38, "Bader_charge_e": 1.78}, "emptiest_Ru_site_before_it_was_emptied": {"height_A": -0.88, "neighbours_A": {"N": [2.43, 2.43, 2.43], "Ru": [2.6, 2.6, 2.6, 2.66, 2.66, 2.66, 2.74, 2.74, 2.74], "Ti": [2.84]}, "next_atom_beyond_those_A": 3.78, "Voronoi_volume_A3": 12.4}, "nearest_atom_to_that_site_now_A": 2.43, "Ta_to_that_A": 2.78, "over_the_lowest_form_eV": {"r²SCAN": 0.89}}, {"form": "F", "Ta": {"height_A": -0.61, "neighbours_A": {"N": [2.06, 2.25, 2.41], "Ru": [2.6, 2.68]}, "next_atom_beyond_those_A": 2.71, "Voronoi_volume_A3": 12.5, "from_the_nearest_Ru_site_A": 0.42, "Bader_charge_e": 1.78}, "emptiest_Ru_site_before_it_was_emptied": {"height_A": -0.93, "neighbours_A": {"N": [2.1]}, "next_atom_beyond_those_A": 2.55, "Voronoi_volume_A3": 12.7}, "nearest_atom_to_that_site_now_A": 2.13, "Ta_to_that_A": 4.64, "over_the_lowest_form_eV": {"r²SCAN": 0.96}}, {"form": "G", "Ta": {"height_A": -0.64, "neighbours_A": {"N": [2.08, 2.16]}, "next_atom_beyond_those_A": 2.41, "Voronoi_volume_A3": 13.2, "from_the_nearest_Ru_site_A": 0.58, "Bader_charge_e": 1.82}, "emptiest_Ru_site_before_it_was_emptied": {"height_A": -0.91, "neighbours_A": {"N": [2.09]}, "next_atom_beyond_those_A": 2.56, "Voronoi_volume_A3": 12.6}, "nearest_atom_to_that_site_now_A": 2.05, "Ta_to_that_A": 2.31, "over_the_lowest_form_eV": {"r²SCAN": 0.97}}], "lowest_form_over_the_lowest_state_of_Ta_here_eV": {"r²SCAN": 0.88, "PBEsol": 1.18, "RPBE": 0.76}, "main_hops": [{"hop": 1, "between_forms": ["D", "E"], "atoms_that_move_A": [["Ta", 2.65]], "Ta_at_the_top": {"height_A": -0.89, "neighbours_A": {"N": [1.95]}, "next_atom_beyond_those_A": 2.44, "Voronoi_volume_A3": 16.1, "Bader_charge_e": 1.62}, "top_over_its_two_ends_eV": {"r²SCAN": [2.11, 1.67]}, "top_over_the_lowest_form_eV": {"r²SCAN": 2.57}}, {"hop": 2, "between_forms": ["G", "F"], "atoms_that_move_A": [["Ru", 2.84]], "Ru_at_the_top": {"height_A": -0.96, "neighbours_A": {"N": [2.02], "Ru": [2.41, 2.45, 2.56, 2.67, 2.71]}, "next_atom_beyond_those_A": 3.03, "Voronoi_volume_A3": 15.4, "Bader_charge_e": 0.26, "moment_muB": 0.59}, "top_over_its_two_ends_eV": {"r²SCAN": [1.69, 1.7]}, "top_over_the_lowest_form_eV": {"r²SCAN": 2.66}}], "lowest_route_along_[2-1-10]": {"hops_in_a_repeat": 22, "repeat_A": {"[2-1-10]": 10.82, "[01-10]": 0.0}, "highest_hop": 2, "migration_barrier_eV": {"r²SCAN": 2.66, "PBEsol": 2.82, "RPBE": 2.52}}, "lowest_route_along_[01-10]": {"hops_in_a_repeat": 22, "repeat_A": {"[2-1-10]": 5.41, "[01-10]": 9.37}, "highest_hop": 2, "migration_barrier_eV": {"r²SCAN": 2.66, "PBEsol": 2.82, "RPBE": 2.52}}}, {"defect": "Ta as an interstitial, or on a site beside an interstitial Ru atom", "not_calculated": "The learned potential put this defect's forms, and any routes that it found, over 1 eV above another's."}], "result": {"in the perfect crystal": {"carried_in_r²SCAN_by": "Ta in place of Ru, with one Ru vacancy", "activation_energy_eV": {"r²SCAN": 5.1, "PBEsol": 5.36, "RPBE": 4.75}}, "along [2-1-10]": {"carried_in_r²SCAN_by": "Ta in place of Ru, with one Ru vacancy", "activation_energy_eV": {"r²SCAN": 3.54, "PBEsol": 4.0, "RPBE": 3.27}}, "along [01-10]": {"carried_in_r²SCAN_by": "Ta in place of Ru, with one Ru vacancy", "activation_energy_eV": {"r²SCAN": 3.54, "PBEsol": 4.0, "RPBE": 3.27}}, "segregation_energy_eV_negative_if_bound": {"r²SCAN": -1.79, "PBEsol": -1.98, "RPBE": -1.72}, "easiest_top_over_the_lowest_state_in_the_perfect_crystal_eV": {"r²SCAN": 1.75, "PBEsol": 2.02, "RPBE": 1.56}, "easiest_direction_less_the_perfect_crystal_eV": {"r²SCAN": -1.55, "PBEsol": -1.36, "RPBE": -1.47}, "agreement": "The methods agree on the sign. In r²SCAN, PBEsol and RPBE the activation energy is lower along the interface. They span 0.19 eV, or 12% of the largest.", "with_the_segregation_energy_counted": {"about": "That difference plus the segregation energy is the change in the activation energy of the flux of Ta, while it's dilute and in equilibrium with the perfect crystal. A strongly bound one soon fills its sites, and then gains less.", "easiest_direction_less_the_perfect_crystal_eV": {"r²SCAN": -3.35, "PBEsol": -3.34, "RPBE": -3.19}, "agreement": "The methods agree on the sign. In r²SCAN, PBEsol and RPBE that flux has a lower activation energy along the interface. They span 0.16 eV, or 5% of the largest."}, "log10_rates": {"about": "The common logarithm of (kT/h) exp(−E/kT), per second, with that activation energy as E. The prefactor is assumed, and entropies and correlation are left out, so it may be off by a few powers of ten.", "at_100_C": {"easiest direction": {"r²SCAN": -34.9, "PBEsol": -41.1, "RPBE": -31.3, "spread": 9.8}, "perfect crystal": {"r²SCAN": -56.0, "PBEsol": -59.5, "RPBE": -51.3, "spread": 8.2}}, "at_400_C": {"easiest direction": {"r²SCAN": -13.4, "PBEsol": -16.8, "RPBE": -11.3, "spread": 5.5}, "perfect crystal": {"r²SCAN": -25.0, "PBEsol": -27.0, "RPBE": -22.4, "spread": 4.6}}}}, "structures": {"of": "Ta in place of Ru, with one Ru vacancy, at the interface, relaxed in r²SCAN", "cell_A": [[10.8172, 0.0, 0.0], [-5.4086, 9.368, 0.0], [0.0, 0.0, 21.232]], "interface_at_z_A": 10.62, "symbols": "Ti Ti Ti Ti Ti Ti Ti Ti Ti Ti Ti Ti Ti N N N N N N N N N N N N N Ru Ru Ru Ru Ru Ru Ru Ru Ru Ru Ru Ru Ru Ru Ru Ru N N N N N N N N N N N N N Ti Ti Ti Ti Ti Ti Ti Ti Ti Ti Ti Ti Ti N N N N N N N N N N N N N Ti Ti Ti Ti Ti Ti Ti Ti Ti Ti Ti Ti Ti N N N N N N N N N N N N N Ru Ru Ru Ru Ru Ru Ru Ru Ru Ru Ru Ru Ru Ru Ru Ru Ru Ru Ru Ru Ru Ru Ru Ru Ru Ru Ru Ru Ru Ru Ru Ru Ru Ru Ru Ru Ru Ru Ru Ru Ru Ru Ru Ru Ru Ru Ru Ru Ru Ru Ru Ru Ru Ru Ru Ru Ru Ru Ru Ru Ru Ru Ru Ru Ru Ru Ru Ru Ru Ru Ru Ru Ru Ru Ru Ru Ru Ru Ta", "lowest_form_A": [[7.05, 2.64, 17.57], [9.14, 0.45, 17.53], [-0.86, 3.33, 17.61], [5.87, 7.68, 17.61], [1.25, 1.21, 17.66], [2.05, 4.12, 17.53], [-2.89, 5.52, 17.57], [-2.04, 8.42, 17.53], [4.15, 1.97, 17.61], [5.0, 4.84, 17.57], [-0.01, 6.27, 17.53], [0.85, 9.13, 17.53], [2.9, 6.96, 17.53], [8.69, 2.13, 18.5], [5.36, 9.35, 18.65], [0.83, 2.95, 18.65], [-3.27, 7.19, 18.5], [2.96, 0.7, 18.65], [3.74, 3.67, 18.5], [-1.24, 5.04, 18.5], [-0.4, 7.94, 18.65], [5.81, 1.44, 18.5], [6.66, 4.33, 18.43], [1.65, 5.78, 18.65], [2.5, 8.64, 18.65], [4.58, 6.51, 18.5], [-4.25, 8.99, 20.37], [-0.08, 2.08, 20.37], [-1.44, 4.42, 20.41], [-2.9, 6.71, 20.42], [-1.46, 8.97, 20.31], [2.67, 1.92, 20.37], [1.29, 4.35, 20.31], [-0.12, 6.71, 20.39], [1.29, 9.0, 20.39], [5.38, 1.93, 20.41], [3.97, 4.24, 20.42], [2.57, 6.64, 20.39], [3.92, 9.04, 20.31], [8.09, 2.05, 20.42], [6.66, 4.33, 20.43], [5.22, 6.63, 20.41], [-3.33, 7.2, 11.53], [-1.22, 5.07, 11.48], [-0.4, 7.94, 11.47], [0.83, 2.9, 11.62], [1.64, 5.8, 11.46], [2.47, 8.64, 11.49], [2.9, 0.69, 11.63], [3.7, 3.57, 11.59], [4.54, 6.48, 11.48], [10.76, 0.03, 11.62], [5.8, 1.48, 11.48], [6.58, 4.32, 11.38], [8.6, 2.22, 11.46], [6.22, 5.99, 12.47], [8.35, 3.95, 12.48], [-1.67, 6.76, 12.52], [-0.48, 1.73, 12.47], [0.41, 4.6, 12.55], [1.24, 7.46, 12.58], [-3.8, 8.88, 12.49], [2.46, 2.37, 12.51], [3.29, 5.27, 12.53], [4.12, 8.16, 12.54], [4.59, 0.24, 12.54], [5.34, 3.12, 12.64], [7.48, 0.96, 12.55], [-2.93, 5.53, 13.81], [-0.87, 3.38, 13.82], [-0.01, 6.26, 13.83], [1.22, 1.21, 13.87], [2.06, 4.09, 13.86], [2.91, 6.97, 13.83], [-2.09, 8.41, 13.85], [4.13, 1.92, 13.87], [4.98, 4.82, 13.83], [5.82, 7.69, 13.83], [0.82, 9.14, 13.83], [7.05, 2.66, 13.83], [9.14, 0.49, 13.84], [6.65, 4.32, 15.02], [8.7, 2.17, 15.03], [-1.24, 5.06, 15.03], [5.39, 9.38, 15.06], [0.8, 2.89, 15.06], [1.66, 5.8, 15.04], [-3.33, 7.21, 15.04], [2.91, 0.73, 15.06], [3.72, 3.62, 15.06], [4.56, 6.5, 15.03], [-0.41, 7.91, 15.04], [5.81, 1.42, 15.06], [2.47, 8.65, 15.04], [8.32, 3.85, 16.21], [-0.41, 1.69, 16.28], [0.41, 4.57, 16.25], [-3.76, 8.9, 16.28], [2.47, 2.4, 16.29], [3.31, 5.29, 16.24], [-1.67, 6.74, 16.24], [4.57, 0.24, 16.26], [5.4, 3.13, 16.22], [6.24, 6.02, 16.21], [1.24, 7.45, 16.26], [7.49, 0.96, 16.24], [4.15, 8.17, 16.25], [-0.1, 0.44, 1.21], [-1.43, 2.78, 1.24], [-2.81, 5.11, 1.26], [-4.17, 7.46, 1.24], [2.6, 0.42, 1.21], [1.27, 2.77, 1.21], [-0.08, 5.11, 1.22], [-1.45, 7.45, 1.21], [5.3, 0.41, 1.22], [3.96, 2.75, 1.24], [2.61, 5.11, 1.22], [1.25, 7.45, 1.21], [8.02, 0.43, 1.22], [6.67, 2.77, 1.25], [5.31, 5.1, 1.25], [3.96, 7.46, 1.23], [3.96, 9.01, 3.34], [8.03, 2.0, 3.37], [6.68, 4.32, 3.37], [5.31, 6.66, 3.37], [-4.15, 9.01, 3.35], [-0.08, 1.99, 3.35], [-1.44, 4.34, 3.37], [-2.8, 6.67, 3.36], [-1.44, 9.01, 3.34], [2.62, 1.98, 3.35], [1.27, 4.33, 3.34], [-0.09, 6.67, 3.36], [1.26, 9.01, 3.35], [5.33, 1.98, 3.36], [3.97, 4.32, 3.37], [2.62, 6.67, 3.35], [8.03, 0.41, 5.5], [6.68, 2.77, 5.54], [5.33, 5.11, 5.51], [3.98, 7.45, 5.52], [-0.08, 0.42, 5.49], [-1.43, 2.77, 5.5], [-2.78, 5.11, 5.52], [-4.13, 7.45, 5.5], [2.63, 0.43, 5.5], [1.27, 2.76, 5.5], [-0.08, 5.11, 5.53], [-1.43, 7.45, 5.51], [5.33, 0.43, 5.52], [3.98, 2.77, 5.5], [2.63, 5.11, 5.52], [1.27, 7.45, 5.52], [3.99, 9.01, 7.6], [8.04, 1.99, 7.63], [6.7, 4.34, 7.66], [5.35, 6.64, 7.66], [-4.12, 9.02, 7.6], [-0.06, 1.97, 7.6], [-1.47, 4.34, 7.66], [-2.78, 6.64, 7.63], [-1.42, 9.02, 7.62], [2.64, 2.0, 7.61], [1.28, 4.32, 7.61], [-0.08, 6.66, 7.67], [1.27, 9.01, 7.65], [5.36, 2.0, 7.67], [4.0, 4.34, 7.65], [2.62, 6.67, 7.65], [8.05, 0.3, 9.69], [5.33, 5.17, 9.83], [4.03, 7.42, 9.69], [-0.05, 0.36, 9.64], [-1.39, 2.68, 9.67], [-4.03, 7.46, 9.67], [2.66, 0.49, 9.66], [1.23, 2.77, 9.66], [-0.14, 5.08, 9.73], [-1.39, 7.5, 9.69], [5.32, 0.42, 9.72], [3.92, 2.86, 9.7], [2.56, 5.14, 9.69], [1.26, 7.45, 9.72], [6.79, 2.74, 10.09]], "top_of_the_easiest_route_A": [[7.05, 2.64, 17.57], [9.14, 0.45, 17.53], [-0.86, 3.33, 17.61], [5.87, 7.68, 17.61], [1.25, 1.21, 17.66], [2.05, 4.12, 17.53], [-2.89, 5.52, 17.57], [-2.04, 8.42, 17.53], [4.15, 1.97, 17.61], [5.0, 4.84, 17.57], [-0.01, 6.27, 17.53], [0.85, 9.13, 17.53], [2.9, 6.96, 17.53], [8.69, 2.13, 18.5], [5.36, 9.35, 18.65], [0.83, 2.95, 18.65], [-3.27, 7.19, 18.5], [2.96, 0.7, 18.65], [3.74, 3.67, 18.5], [-1.24, 5.04, 18.5], [-0.4, 7.94, 18.65], [5.81, 1.44, 18.5], [6.66, 4.33, 18.43], [1.65, 5.78, 18.65], [2.5, 8.64, 18.65], [4.58, 6.51, 18.5], [-4.25, 8.99, 20.37], [-0.08, 2.08, 20.37], [-1.44, 4.42, 20.41], [-2.9, 6.71, 20.42], [-1.46, 8.97, 20.31], [2.67, 1.92, 20.37], [1.29, 4.35, 20.31], [-0.12, 6.71, 20.39], [1.29, 9.0, 20.39], [5.38, 1.93, 20.41], [3.97, 4.24, 20.42], [2.57, 6.64, 20.39], [3.92, 9.04, 20.31], [8.09, 2.05, 20.42], [6.66, 4.33, 20.43], [5.22, 6.63, 20.41], [-3.31, 7.2, 11.54], [-1.19, 5.08, 11.48], [-0.3, 7.89, 11.54], [0.89, 2.88, 11.63], [1.74, 5.78, 11.51], [2.53, 8.57, 11.45], [2.98, 0.67, 11.58], [3.81, 3.53, 11.6], [4.57, 6.46, 11.49], [10.8, -0.02, 11.61], [6.06, 1.4, 11.38], [6.69, 4.29, 11.4], [8.74, 2.04, 11.55], [6.25, 5.97, 12.5], [8.41, 3.84, 12.47], [-1.65, 6.74, 12.5], [-0.37, 1.67, 12.5], [0.47, 4.56, 12.53], [1.29, 7.42, 12.72], [-3.73, 8.88, 12.48], [2.56, 2.34, 12.49], [3.37, 5.22, 12.54], [4.2, 8.12, 12.6], [4.66, 0.19, 12.5], [5.5, 3.01, 12.49], [7.58, 0.94, 12.73], [-2.88, 5.5, 13.79], [-0.81, 3.35, 13.83], [0.02, 6.23, 13.84], [1.29, 1.18, 13.87], [2.11, 4.08, 13.85], [2.96, 6.94, 13.87], [-2.04, 8.4, 13.83], [4.22, 1.9, 13.83], [5.04, 4.78, 13.81], [5.86, 7.67, 13.84], [0.86, 9.12, 13.86], [7.11, 2.63, 13.84], [9.21, 0.45, 13.89], [6.69, 4.3, 14.99], [8.78, 2.16, 15.06], [-1.2, 5.05, 15.02], [5.43, 9.36, 15.07], [0.86, 2.88, 15.06], [1.7, 5.77, 15.06], [-3.3, 7.2, 15.02], [2.95, 0.71, 15.05], [3.78, 3.6, 15.03], [4.59, 6.49, 15.05], [-0.38, 7.91, 15.04], [5.84, 1.4, 15.06], [2.51, 8.63, 15.09], [8.35, 3.84, 16.22], [-0.38, 1.68, 16.29], [0.43, 4.56, 16.25], [-3.73, 8.89, 16.28], [2.51, 2.39, 16.28], [3.35, 5.27, 16.24], [-1.65, 6.73, 16.24], [4.59, 0.24, 16.26], [5.42, 3.11, 16.21], [6.27, 6.0, 16.21], [1.26, 7.44, 16.28], [7.51, 0.96, 16.25], [4.19, 8.16, 16.27], [-0.13, 0.45, 1.21], [-1.46, 2.79, 1.24], [-2.83, 5.12, 1.24], [-4.19, 7.47, 1.23], [2.58, 0.43, 1.2], [1.24, 2.78, 1.21], [-0.1, 5.12, 1.22], [-1.47, 7.47, 1.21], [5.28, 0.42, 1.23], [3.94, 2.76, 1.23], [2.59, 5.12, 1.21], [1.24, 7.46, 1.21], [8.0, 0.44, 1.22], [6.65, 2.79, 1.25], [5.29, 5.12, 1.25], [3.93, 7.48, 1.22], [3.91, 9.04, 3.35], [7.98, 2.01, 3.37], [6.63, 4.35, 3.36], [5.27, 6.69, 3.35], [-4.21, 9.03, 3.35], [-0.14, 2.01, 3.37], [-1.49, 4.36, 3.36], [-2.84, 6.69, 3.34], [-1.5, 9.03, 3.34], [2.57, 2.02, 3.35], [1.22, 4.35, 3.35], [-0.13, 6.69, 3.35], [1.22, 9.03, 3.36], [5.28, 2.01, 3.35], [3.92, 4.34, 3.35], [2.58, 6.69, 3.34], [7.94, 0.45, 5.53], [6.58, 2.81, 5.52], [5.25, 5.16, 5.5], [3.9, 7.49, 5.52], [-0.16, 0.45, 5.5], [-1.51, 2.79, 5.49], [-2.85, 5.14, 5.5], [-4.2, 7.48, 5.5], [2.52, 0.49, 5.43], [1.19, 2.81, 5.49], [-0.16, 5.15, 5.5], [-1.5, 7.47, 5.49], [5.26, 0.48, 5.49], [3.9, 2.8, 5.5], [2.55, 5.15, 5.51], [1.21, 7.47, 5.5], [3.86, 9.07, 7.64], [7.9, 2.02, 7.62], [6.58, 4.4, 7.63], [5.26, 6.73, 7.63], [-4.2, 9.05, 7.59], [-0.18, 2.01, 7.6], [-1.54, 4.35, 7.63], [-2.81, 6.69, 7.64], [-1.54, 9.08, 7.48], [2.53, 2.06, 7.6], [1.17, 4.38, 7.58], [-0.16, 6.77, 7.67], [1.12, 8.99, 7.7], [5.24, 1.99, 7.66], [3.92, 4.38, 7.61], [2.56, 6.74, 7.66], [6.47, 2.93, 9.76], [5.22, 5.3, 9.74], [4.0, 7.52, 9.72], [-0.08, 0.4, 9.65], [-1.58, 2.66, 9.68], [-2.87, 5.04, 9.76], [-4.01, 7.5, 9.68], [2.6, 0.54, 9.62], [1.1, 2.84, 9.65], [-0.24, 5.13, 9.68], [-0.68, 8.48, 9.65], [3.84, 2.93, 9.69], [2.49, 5.1, 9.62], [1.42, 7.31, 10.1], [7.47, 0.58, 9.97]]}, "run_times": ["search for forms and paths on the learned potential PET-MAD, 20 runs (95 to 187 atoms): 2 to 4,770 s each on 8 vCPUs (AMD EPYC, Intel Xeon).", "search for forms and paths on the learned potential PET-MAD, 2 runs (186 to 188 atoms): 4,129 to 8,903 s each on 16 vCPUs (Intel Xeon).", "force constants on the learned potential PET-MAD, from which DFT's optimiser starts, 13 runs (186 to 187 atoms): 51 to 275 s each on 8 vCPUs (AMD EPYC, Intel Xeon).", "r²SCAN relaxations of forms, paths and saddles in the DFT code, 16 runs (186 to 187 atoms): 12 to 207 s each on one H100.", "r²SCAN single point, with a search for lower electronic states, in the DFT code, 10 runs (186 to 187 atoms): 48 to 77 s each on one H100.", "PBEsol stresses of the perfect crystal, for its lattice, in the DFT code (2 atoms): 13 s on 16 vCPUs (AMD EPYC).", "PBEsol single point, with a search for lower electronic states, in the DFT code, 4 runs (186 to 187 atoms): 30 to 49 s each on one H100.", "RPBE stresses of the perfect crystal, for its lattice, in the DFT code (2 atoms): 13 s on 16 vCPUs (AMD EPYC).", "RPBE single point, with a search for lower electronic states, in the DFT code, 4 runs (186 to 187 atoms): 34 to 38 s each on one H100.", "r²SCAN single point, with a search for lower electronic states, in the DFT code (187 atoms): 47 s on one H200.", "PBEsol single point, with a search for lower electronic states, in the DFT code (187 atoms): 29 s on one H200.", "RPBE single point, with a search for lower electronic states, in the DFT code (187 atoms): 29 s on one H200.", "r²SCAN relaxations of forms, paths and saddles in the DFT code, 10 runs (95 to 96 atoms): 259 to 1,581 s each on 8 vCPUs (AMD EPYC, Intel Xeon).", "r²SCAN single point, with a search for lower electronic states, in the DFT code, 10 runs (95 to 96 atoms): 584 to 1,630 s each on 8 vCPUs (AMD EPYC, AMD EPYC 9755, Intel Xeon).", "PBEsol single point, with a search for lower electronic states, in the DFT code, 6 runs (95 to 96 atoms): 355 to 808 s each on 8 vCPUs (AMD EPYC, AMD EPYC 9755).", "RPBE single point, with a search for lower electronic states, in the DFT code, 6 runs (95 to 96 atoms): 338 to 852 s each on 8 vCPUs (AMD EPYC, AMD EPYC 9755)."]}